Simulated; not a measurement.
{"subject": "Diffusion of B as an interstitial along the (011) twin boundary of TiSi2 (C54)", "series": ["Interstitials diffusing along the (011) twin boundary of TiSi2 (C54), in which the moving element changes", "Diffusion of B as an interstitial along grain boundaries of TiSi2 (C54), in which the boundary changes"], "method": "Plane-wave PAW r²SCAN, at a cutoff of 360 eV, with no spin–orbit coupling, zero-point energy, tunnelling or entropy. The periodic cell has 192 sites and one defect, 11.2 Å from its images. Its size is fixed, as are the atoms at its second boundary, 12.0 Å away. The perfect crystal's cell has 96 sites, and meshes that are about as dense. A learned potential proposed the defect's forms and the hops between them, some of several atoms at once, within about 4.5 Å of the boundary. An optimiser of ours then relaxed on r²SCAN's forces the forms that might be lowest, and the forms and saddles of the lowest routes, aiming at 0.03 eV/Å, on 4 k-points and with a Gaussian smearing of 0.25 eV. Those runs had no spin. For some lesser hop it found only a path that stays under the route's top, and no saddle. Hops in which atoms pass from site to site in a ring round the cell, or that take an antisite about half its width from the rest of the defect, were left out. Each relaxed hop was traced from end to end, in steps that move no atom by more than about 1 Å, so a short one may have no points but its ends and its top. No frequencies were calculated. Each energy is a single point on 22 k-points, with a search for lower electronic states, extrapolated from a smearing of 0.15 eV. There the program solves a few k-points and interpolates to the rest, and the search's trials take a coarser mesh. The other methods are such single points on r²SCAN's deciding structures, on 22 k-points, scaled to their own volume of TiSi2: PBEsol (330 eV, lengths × 0.996) and RPBE (330 eV, lengths × 1.0114). Lengths, charges and moments are r²SCAN's. A route is a chain of hops that carries B on without end, at least partly along the named direction, and its migration barrier is its highest point over that defect's lowest form. Each migration barrier counts from the lowest state in its own cell, so where the boundary binds the mover it can have a higher one than the crystal and still carry more.", "known_errors": "In random cases without a gap, a second search, twice as hard and on another potential, changed the easiest direction's value by 0.03 eV on average (2% of the mean value), and by over 0.1 eV in 4 of 32, and the other direction's by 0.02 eV on average (1% of the mean value), and by over 0.1 eV in 3 of 32. In tests, mostly of metals' grain boundaries, a new search in a cell of about twice the area changed the easiest direction's value by 0.15 eV on average (8% of the mean value), and by over 0.1 eV in 7 of 12, and the other direction's by 0.13 eV on average (6% of the mean value), and by over 0.1 eV in 3 of 11. One ordered boundary or interface at 0 K isn't a real one, which is more disordered and has many routes.", "lab_check": "Too few measurements could be compared to pass or fail our migration barriers in conducting compounds. The mean error of r²SCAN was 1.56 eV for 3 loosely measured activation energies of guests in films of TiN (205% of their size, with all of ours too high). Such measurements disagree widely, and a film may have open gaps between its grains.", "clean_boundary": {"method": "r²SCAN", "crystal": "C54", "disorientation_deg": 88.03, "energy_J_m2": 0.273, "excess_volume_A": 0.12, "work_of_separation_J_m2": 3.71, "roomiest_hole_radius_A": 2.19, "roomiest_hole_radius_in_the_bulk_A": 1.74, "repeat_in_coincidence_cells": 1, "found_by": "A search of 1,394 trials on interatomic potentials, ranked by the learned PET-MAD, varied the grains' slide, the boundary's number of atoms and its repeat, at the crystal's composition. r²SCAN relaxed the lowest candidates, and this is the lowest of those that ended soundly, or the simplest that ties with it."}, "in_the_perfect_crystal": [{"defect": "B as an interstitial", "searched": {"PET-MAD": {"starts": 29, "forms": 2, "paths": 24}, "r²SCAN": {"forms": 1, "paths": 1}}, "forms": [{"form": "A", "B": {"neighbours_A": {"Si": [2.0, 2.0, 2.03, 2.03]}, "next_atom_beyond_those_A": 2.49, "Voronoi_volume_A3": 9.4, "Bader_charge_e": -2.35}, "over_the_lowest_form_eV": {"r²SCAN": 0.0}}], "main_hops": [{"hop": 1, "between_forms": ["A", "A"], "atoms_that_move_A": [["B", 2.4]], "B_at_the_top": {"neighbours_A": {"Si": [1.93, 2.02, 2.3], "Ti": [2.21]}, "next_atom_beyond_those_A": 2.56, "Voronoi_volume_A3": 11.2}, "top_over_its_two_ends_eV": {"r²SCAN": [1.71, 1.71]}, "top_over_the_lowest_form_eV": {"r²SCAN": 1.71}}], "lowest_route_in_any_direction": {"hops_in_a_repeat": 2, "repeat_A": 4.75, "highest_hop": 1, "migration_barrier_eV": {"r²SCAN": 1.71, "PBEsol": 1.75, "RPBE": 1.6}}}], "at_the_boundary": [{"defect": "B as an interstitial", "searched": {"PET-MAD": {"starts": 84, "forms": 10, "paths": 61}, "r²SCAN": {"forms": 5, "paths": 6, "further_tops_looked_at": 5}}, "forms": [{"form": "A", "B": {"height_A": 3.77, "neighbours_A": {"Si": [2.01, 2.02, 2.03, 2.04]}, "next_atom_beyond_those_A": 2.49, "Voronoi_volume_A3": 9.4, "Bader_charge_e": -2.3}, "over_the_lowest_form_eV": {"r²SCAN": 0.0}}, {"form": "B", "B": {"height_A": 2.17, "neighbours_A": {"Si": [2.02, 2.03, 2.04, 2.05]}, "next_atom_beyond_those_A": 2.48, "Voronoi_volume_A3": 9.7, "Bader_charge_e": -2.21}, "over_the_lowest_form_eV": {"r²SCAN": 0.17}}, {"form": "C", "B": {"height_A": 0.45, "neighbours_A": {"Si": [2.06, 2.12, 2.12, 2.32, 2.48], "Ti": [2.41, 2.45, 2.49]}, "next_atom_beyond_those_A": 2.79, "Voronoi_volume_A3": 9.9, "Bader_charge_e": -1.64}, "over_the_lowest_form_eV": {"r²SCAN": 0.27}}, {"form": "D", "B": {"height_A": 0.01, "neighbours_A": {"Si": [2.16, 2.16, 2.26, 2.27, 2.35, 2.35], "Ti": [2.33, 2.36, 2.52]}, "next_atom_beyond_those_A": 3.36, "Voronoi_volume_A3": 9.6, "Bader_charge_e": -1.42}, "over_the_lowest_form_eV": {"r²SCAN": 0.29}}], "main_hops": [{"hop": 1, "between_forms": ["B", "C"], "atoms_that_move_A": [["B", 2.51]], "B_at_the_top": {"height_A": 0.88, "neighbours_A": {"Si": [2.04, 2.06, 2.06]}, "next_atom_beyond_those_A": 2.43, "Voronoi_volume_A3": 11.7, "Bader_charge_e": -1.64}, "top_over_its_two_ends_eV": {"r²SCAN": [0.9, 0.81]}, "top_over_the_lowest_form_eV": {"r²SCAN": 1.08}}, {"hop": 2, "between_forms": ["A", "B"], "atoms_that_move_A": [["B", 2.38]], "B_at_the_top": {"height_A": 2.4, "neighbours_A": {"Si": [2.01, 2.1]}, "next_atom_beyond_those_A": 2.32, "Voronoi_volume_A3": 11.6, "Bader_charge_e": -1.38}, "top_over_its_two_ends_eV": {"r²SCAN": [1.28, 1.11]}, "top_over_the_lowest_form_eV": {"r²SCAN": 1.28}}, {"hop": 3, "between_forms": ["B", "D"], "atoms_that_move_A": [["B", 3.59]], "B_at_the_top": {"height_A": 1.52, "neighbours_A": {"Si": [2.07, 2.16, 2.47, 2.58, 2.72], "Ti": [2.32, 2.45, 2.47, 2.61]}, "next_atom_beyond_those_A": 3.03, "Voronoi_volume_A3": 11.4, "Bader_charge_e": -1.23}, "top_over_its_two_ends_eV": {"r²SCAN": [1.43, 1.31]}, "top_over_the_lowest_form_eV": {"r²SCAN": 1.6}}, {"hop": 4, "between_forms": ["B", "C"], "atoms_that_move_A": [["B", 3.31]], "B_at_the_top": {"height_A": 1.52, "neighbours_A": {"Si": [2.07, 2.16, 2.47, 2.58, 2.72], "Ti": [2.32, 2.46, 2.47, 2.61]}, "next_atom_beyond_those_A": 3.03, "Voronoi_volume_A3": 11.4, "Bader_charge_e": -1.23}, "top_over_its_two_ends_eV": {"r²SCAN": [1.43, 1.33]}, "top_over_the_lowest_form_eV": {"r²SCAN": 1.6}}, {"hop": 5, "between_forms": ["A", "B"], "atoms_that_move_A": [["B", 2.35]], "B_at_the_top": {"height_A": 2.3, "neighbours_A": {"Si": [1.99, 2.02]}, "next_atom_beyond_those_A": 2.28, "Voronoi_volume_A3": 11.2, "Bader_charge_e": -1.61}, "top_over_its_two_ends_eV": {"r²SCAN": [1.82, 1.65]}, "top_over_the_lowest_form_eV": {"r²SCAN": 1.82}}], "lowest_route_along_[100]": {"hops_in_a_repeat": 4, "repeat_A": {"[100]": 4.78, "[01-1]": 5.92}, "highest_hop": 5, "migration_barrier_eV": {"r²SCAN": 1.82, "PBEsol": 1.72, "RPBE": 1.66}}, "lowest_route_along_[01-1]": {"hops_in_a_repeat": 6, "repeat_A": {"[100]": 0.0, "[01-1]": 5.92}, "highest_hop": 3, "migration_barrier_eV": {"r²SCAN": 1.6, "PBEsol": 1.46, "RPBE": 1.46}}}], "result": {"in the perfect crystal": {"migration_barrier_eV": {"r²SCAN": 1.71, "PBEsol": 1.75, "RPBE": 1.6}}, "along [100]": {"migration_barrier_eV": {"r²SCAN": 1.82, "PBEsol": 1.72, "RPBE": 1.66}}, "along [01-1]": {"migration_barrier_eV": {"r²SCAN": 1.6, "PBEsol": 1.46, "RPBE": 1.46}}, "segregation_energy_eV_negative_if_bound": {"r²SCAN": -0.09, "PBEsol": -0.11, "RPBE": -0.09}, "easiest_top_over_the_lowest_state_in_the_perfect_crystal_eV": {"r²SCAN": 1.51, "PBEsol": 1.35, "RPBE": 1.37}, "easiest_direction_less_the_perfect_crystal_eV": {"r²SCAN": -0.1, "PBEsol": -0.29, "RPBE": -0.14}, "agreement": "The methods agree on the sign. In r²SCAN, PBEsol and RPBE the migration barrier is lower along the boundary. They span 0.19 eV, or 66% of the largest.", "with_the_segregation_energy_counted": {"about": "That difference plus the segregation energy is the change in the activation energy of the flux that this defect carries, while it's dilute and in equilibrium with the perfect crystal. A strongly bound one soon fills its sites, and then gains less. Another defect may carry more.", "easiest_direction_less_the_perfect_crystal_eV": {"r²SCAN": -0.19, "PBEsol": -0.4, "RPBE": -0.23}, "agreement": "The methods agree on the sign. In r²SCAN, PBEsol and RPBE that flux has a lower activation energy along the boundary. They span 0.21 eV, or 53% of the largest."}, "log10_rates": {"about": "The common logarithm of (kT/h) exp(−E/kT), per second, with that migration barrier as E. The prefactor is assumed, and entropies and correlation are left out, so it may be off by a few powers of ten. It's for a defect that is already there.", "at_100_C": {"easiest direction": {"r²SCAN": -8.7, "PBEsol": -6.8, "RPBE": -6.8, "spread": 1.9}, "perfect crystal": {"r²SCAN": -10.2, "PBEsol": -10.7, "RPBE": -8.7, "spread": 2.0}}, "at_400_C": {"easiest direction": {"r²SCAN": 1.2, "PBEsol": 2.2, "RPBE": 2.2, "spread": 1.0}, "perfect crystal": {"r²SCAN": 0.3, "PBEsol": 0.0, "RPBE": 1.2, "spread": 1.2}}}}, "structures": {"of": "B as an interstitial, at the boundary, relaxed in r²SCAN", "cell_A": [[9.5577, 5.9227, 0.0], [-9.5577, 5.9227, 0.0], [0.0, 0.0, 23.9105]], "boundary_at_z_A": 11.96, "symbols": "Ti Ti Si Si Si Si Si Si Si Si Ti Ti Si Si Si Si Si Si Si Si Ti Ti Si Si Si Si Si Si Si Si Ti Ti Si Si Si Si Si Si Si Si Ti Ti Si Si Si Si Ti Ti Si Si Si Si Ti Ti Si Si Si Si Ti Ti Si Si Si Si Ti Ti Si Si Si Si Ti Ti Si Si Si Si Ti Ti Ti Ti Si Si Si Si Ti Ti Si Si Si Si Ti Ti Si Si Si Si Ti Ti Si Si Si Si Ti Ti Si Si Si Si Ti Ti Si Si Si Si Ti Ti Ti Ti Si Si Si Si Ti Ti Si Si Si Si Ti Ti Si Si Si Si Ti Ti Si Si Si Si Ti Ti Si Si Si Si Ti Ti Si Si Si Si Ti Ti Ti Ti Si Si Si Si Ti Ti Si Si Si Si Ti Ti Si Si Si Si Ti Ti Si Si Si Si Ti Ti Si Si Si Si Ti Ti Si Si Si Si Ti Ti B", "lowest_form_A": [[-4.14, 10.6, 0.0], [-0.64, 7.63, 0.0], [-1.78, 11.53, 1.15], [-3.0, 8.57, 1.15], [-0.6, 9.53, 1.99], [-4.18, 6.57, 1.99], [-0.6, 9.53, 21.92], [-4.18, 6.57, 21.92], [-3.0, 8.57, 22.76], [-1.78, 11.53, 22.76], [0.64, 4.67, 0.0], [4.14, 1.71, 0.0], [3.0, 5.61, 1.15], [1.78, 2.65, 1.15], [4.18, 3.61, 1.99], [0.6, 0.65, 1.99], [4.18, 3.61, 21.92], [0.6, 0.65, 21.92], [1.78, 2.65, 22.76], [3.0, 5.61, 22.76], [0.64, 10.6, 0.0], [4.14, 7.63, 0.0], [3.0, 11.53, 1.15], [1.78, 8.57, 1.15], [4.18, 9.53, 1.99], [0.6, 6.57, 1.99], [4.18, 9.53, 21.92], [0.6, 6.57, 21.92], [1.78, 8.57, 22.76], [3.0, 11.53, 22.76], [5.42, 10.6, 0.0], [8.92, 7.63, 0.0], [7.78, 11.53, 1.15], [6.56, 8.57, 1.15], [8.95, 9.53, 1.99], [5.38, 6.57, 1.99], [8.95, 9.53, 21.92], [5.38, 6.57, 21.92], [6.56, 8.57, 22.76], [7.78, 11.53, 22.76], [-1.78, 7.5, 3.02], [-3.0, 10.46, 3.02], [-4.19, 8.43, 3.98], [-0.59, 11.39, 3.98], [-1.79, 9.44, 5.02], [-2.99, 6.48, 5.02], [-0.6, 7.39, 5.97], [-4.18, 10.36, 5.97], [-1.79, 11.28, 6.92], [-2.99, 8.32, 6.92], [-4.18, 6.36, 7.96], [-0.59, 9.33, 7.96], [-3.0, 10.26, 8.92], [-1.78, 7.3, 8.92], [-4.17, 8.22, 9.94], [-0.6, 11.18, 9.95], [-1.77, 9.18, 10.79], [-3.0, 6.22, 10.78], [-0.64, 7.16, 11.95], [-4.14, 10.12, 11.94], [-2.99, 6.21, 13.09], [-1.77, 9.2, 13.09], [-4.17, 8.22, 13.93], [-0.59, 11.18, 13.94], [-2.99, 10.26, 14.98], [-1.76, 7.32, 14.96], [-0.56, 9.35, 15.92], [-3.98, 6.6, 15.94], [-2.89, 8.41, 17.02], [-1.78, 11.28, 16.98], [-4.19, 10.37, 17.93], [-0.59, 7.4, 17.94], [-2.99, 6.48, 18.88], [-1.76, 9.45, 18.93], [-0.59, 11.4, 19.95], [-4.19, 8.43, 19.93], [-1.78, 7.5, 20.88], [-3.0, 10.46, 20.89], [3.0, 1.57, 3.02], [1.78, 4.53, 3.02], [0.59, 2.5, 3.98], [4.19, 5.46, 3.98], [2.99, 3.51, 5.02], [1.79, 0.55, 5.02], [4.18, 1.47, 5.97], [0.6, 4.43, 5.97], [2.99, 5.35, 6.92], [1.79, 2.39, 6.92], [0.59, 0.44, 7.97], [4.19, 3.4, 7.96], [1.78, 4.33, 8.92], [3.0, 1.37, 8.92], [0.6, 2.29, 9.95], [4.18, 5.25, 9.94], [2.99, 3.26, 10.79], [1.78, 0.3, 10.79], [4.15, 1.25, 11.94], [0.63, 4.19, 11.95], [1.75, 0.33, 13.1], [2.99, 3.25, 13.11], [0.6, 2.31, 13.95], [4.18, 5.24, 13.94], [1.78, 4.33, 14.98], [3.04, 1.32, 15.0], [4.19, 3.4, 15.93], [0.58, 0.45, 15.93], [1.79, 2.38, 16.97], [2.98, 5.34, 16.98], [0.59, 4.44, 17.92], [4.19, 1.48, 17.94], [1.71, 0.61, 18.96], [2.99, 3.52, 18.89], [4.19, 5.46, 19.94], [0.56, 2.55, 19.93], [3.0, 1.58, 20.89], [1.78, 4.54, 20.88], [3.0, 7.5, 3.02], [1.78, 10.46, 3.02], [0.59, 8.43, 3.98], [4.19, 11.39, 3.98], [2.99, 9.44, 5.02], [1.79, 6.48, 5.02], [4.18, 7.39, 5.97], [0.6, 10.36, 5.97], [2.99, 11.28, 6.92], [1.79, 8.31, 6.92], [0.59, 6.36, 7.97], [4.19, 9.32, 7.96], [1.78, 10.26, 8.92], [3.0, 7.29, 8.92], [0.6, 8.22, 9.95], [4.18, 11.18, 9.94], [3.02, 9.17, 10.78], [1.77, 6.22, 10.79], [4.14, 7.12, 11.92], [0.64, 10.12, 11.94], [1.77, 6.2, 13.09], [2.96, 9.1, 13.08], [0.61, 8.23, 13.94], [4.07, 11.16, 13.69], [1.84, 10.28, 14.99], [2.98, 7.26, 14.96], [4.29, 9.07, 15.93], [0.58, 6.36, 15.93], [1.79, 8.3, 16.97], [2.81, 11.29, 17.19], [0.59, 10.36, 17.95], [4.18, 7.38, 17.94], [1.79, 6.48, 18.89], [2.99, 9.42, 18.89], [4.19, 11.38, 19.93], [0.59, 8.42, 19.94], [3.0, 7.5, 20.88], [1.78, 10.46, 20.88], [7.78, 7.5, 3.02], [6.56, 10.46, 3.02], [5.37, 8.43, 3.98], [8.97, 11.39, 3.98], [7.77, 9.44, 5.02], [6.57, 6.47, 5.02], [8.96, 7.39, 5.97], [5.38, 10.36, 5.97], [7.77, 11.28, 6.92], [6.57, 8.31, 6.92], [5.37, 6.36, 7.96], [8.97, 9.33, 7.97], [6.56, 10.25, 8.92], [7.78, 7.3, 8.92], [5.39, 8.2, 9.94], [8.95, 11.18, 9.95], [7.79, 9.18, 10.79], [6.56, 6.22, 10.79], [8.93, 7.16, 11.96], [5.43, 10.09, 11.91], [6.58, 6.2, 13.1], [7.77, 9.19, 13.11], [5.4, 8.21, 13.88], [8.95, 11.18, 13.94], [6.5, 10.28, 14.99], [7.78, 7.29, 14.98], [8.96, 9.33, 15.93], [5.37, 6.34, 15.93], [6.58, 8.3, 16.99], [7.78, 11.28, 16.98], [5.34, 10.39, 17.87], [8.96, 7.41, 17.93], [6.56, 6.48, 18.89], [7.76, 9.45, 18.88], [8.97, 11.39, 19.93], [5.37, 8.44, 19.92], [7.77, 7.5, 20.88], [6.55, 10.46, 20.88], [-5.37, 5.16, 15.73]], "top_of_the_easiest_route_A": [[-4.14, 10.6, 0.0], [-0.64, 7.63, 0.0], [-1.78, 11.53, 1.15], [-3.0, 8.57, 1.15], [-0.6, 9.53, 1.99], [-4.18, 6.57, 1.99], [-0.6, 9.53, 21.92], [-4.18, 6.57, 21.92], [-3.0, 8.57, 22.76], [-1.78, 11.53, 22.76], [0.64, 4.67, 0.0], [4.14, 1.71, 0.0], [3.0, 5.61, 1.15], [1.78, 2.65, 1.15], [4.18, 3.61, 1.99], [0.6, 0.65, 1.99], [4.18, 3.61, 21.92], [0.6, 0.65, 21.92], [1.78, 2.65, 22.76], [3.0, 5.61, 22.76], [0.64, 10.6, 0.0], [4.14, 7.63, 0.0], [3.0, 11.53, 1.15], [1.78, 8.57, 1.15], [4.18, 9.53, 1.99], [0.6, 6.57, 1.99], [4.18, 9.53, 21.92], [0.6, 6.57, 21.92], [1.78, 8.57, 22.76], [3.0, 11.53, 22.76], [5.42, 10.6, 0.0], [8.92, 7.63, 0.0], [7.78, 11.53, 1.15], [6.56, 8.57, 1.15], [8.95, 9.53, 1.99], [5.38, 6.57, 1.99], [8.95, 9.53, 21.92], [5.38, 6.57, 21.92], [6.56, 8.57, 22.76], [7.78, 11.53, 22.76], [-1.77, 7.49, 3.02], [-3.0, 10.46, 3.03], [-4.18, 8.42, 3.98], [-0.58, 11.39, 3.98], [-1.78, 9.43, 5.02], [-2.98, 6.47, 5.02], [-0.58, 7.39, 5.98], [-4.17, 10.36, 5.98], [-1.77, 11.28, 6.92], [-2.98, 8.3, 6.92], [-4.17, 6.36, 7.98], [-0.57, 9.32, 7.96], [-2.98, 10.23, 8.89], [-1.77, 7.31, 8.92], [-4.16, 8.22, 9.97], [-0.56, 11.18, 9.93], [-1.77, 9.2, 10.8], [-2.98, 6.22, 10.81], [-0.62, 7.18, 11.95], [-4.14, 10.12, 12.01], [-2.99, 6.23, 13.11], [-1.79, 9.19, 13.11], [-4.18, 8.21, 13.97], [-0.64, 11.2, 13.91], [-3.02, 10.28, 14.96], [-1.79, 7.32, 14.99], [-0.61, 9.35, 15.93], [-4.2, 6.37, 15.94], [-3.01, 8.33, 16.98], [-1.81, 11.29, 16.96], [-4.2, 10.37, 17.93], [-0.62, 7.4, 17.94], [-3.0, 6.48, 18.89], [-1.8, 9.45, 18.88], [-0.6, 11.39, 19.93], [-4.2, 8.43, 19.93], [-1.78, 7.5, 20.88], [-3.0, 10.46, 20.88], [3.0, 1.57, 3.02], [1.78, 4.53, 3.03], [0.6, 2.5, 3.98], [4.2, 5.46, 3.98], [3.0, 3.51, 5.02], [1.8, 0.56, 5.02], [4.2, 1.47, 5.98], [0.61, 4.43, 5.98], [3.01, 5.35, 6.93], [1.8, 2.4, 6.93], [0.61, 0.44, 7.96], [4.2, 3.4, 7.97], [1.8, 4.35, 8.93], [3.02, 1.37, 8.93], [0.65, 2.3, 9.94], [4.21, 5.26, 9.99], [3.02, 3.26, 10.8], [1.81, 0.3, 10.8], [4.16, 1.23, 11.96], [0.65, 4.22, 11.95], [1.8, 0.29, 13.1], [2.99, 3.25, 13.1], [0.64, 2.28, 13.96], [4.11, 5.23, 13.97], [1.77, 4.34, 14.99], [2.99, 1.38, 14.98], [4.17, 3.41, 15.94], [0.54, 0.46, 15.92], [1.77, 2.39, 16.98], [2.97, 5.35, 17.0], [0.58, 4.44, 17.92], [4.17, 1.48, 17.94], [1.76, 0.56, 18.91], [2.98, 3.52, 18.89], [4.18, 5.47, 19.94], [0.58, 2.52, 19.93], [3.0, 1.58, 20.88], [1.77, 4.53, 20.89], [3.0, 7.49, 3.02], [1.78, 10.46, 3.03], [0.6, 8.42, 3.98], [4.2, 11.39, 3.98], [3.0, 9.44, 5.02], [1.8, 6.48, 5.02], [4.2, 7.39, 5.98], [0.61, 10.36, 5.97], [3.0, 11.28, 6.93], [1.81, 8.32, 6.93], [0.62, 6.37, 7.96], [4.2, 9.34, 7.98], [1.8, 10.26, 8.93], [3.02, 7.3, 8.93], [0.62, 8.23, 9.95], [4.2, 11.17, 9.96], [3.03, 9.18, 10.8], [1.8, 6.24, 10.8], [4.18, 7.15, 12.0], [0.64, 10.12, 11.95], [1.79, 6.26, 13.11], [2.95, 9.2, 13.1], [0.59, 8.24, 13.96], [4.17, 11.18, 13.95], [1.75, 10.28, 14.99], [2.96, 7.32, 15.01], [4.08, 9.38, 16.03], [0.6, 6.38, 15.98], [1.76, 8.34, 17.0], [2.94, 11.33, 16.99], [0.58, 10.38, 17.93], [4.17, 7.4, 17.94], [1.77, 6.48, 18.9], [2.98, 9.45, 18.9], [4.18, 11.39, 19.93], [0.58, 8.44, 19.93], [3.0, 7.5, 20.88], [1.77, 10.46, 20.89], [7.78, 7.5, 3.03], [6.56, 10.46, 3.03], [5.37, 8.43, 3.98], [8.98, 11.39, 3.98], [7.78, 9.44, 5.02], [6.58, 6.48, 5.02], [8.97, 7.4, 5.98], [5.39, 10.36, 5.98], [7.78, 11.27, 6.94], [6.58, 8.31, 6.93], [5.39, 6.35, 7.97], [8.99, 9.33, 7.98], [6.57, 10.25, 8.94], [7.79, 7.3, 8.93], [5.4, 8.15, 9.9], [9.01, 11.24, 9.93], [7.9, 9.27, 10.78], [6.7, 6.02, 10.84], [8.98, 7.18, 11.92], [5.44, 10.08, 11.98], [6.59, 7.74, 12.38], [8.04, 9.39, 13.16], [5.17, 8.27, 14.2], [9.05, 11.33, 13.99], [6.55, 10.26, 14.98], [7.68, 7.29, 14.85], [8.94, 9.3, 15.91], [5.34, 6.36, 15.94], [6.56, 8.31, 16.96], [7.76, 11.28, 16.97], [5.37, 10.37, 17.94], [8.94, 7.4, 17.93], [6.56, 6.49, 18.88], [7.76, 9.44, 18.88], [8.96, 11.39, 19.93], [5.36, 8.43, 19.93], [7.77, 7.5, 20.88], [6.55, 10.46, 20.88], [6.03, 6.07, 13.47]]}, "run_times": ["search for forms and paths on the learned potential PET-MAD (193 atoms): 1,647 s on 16 vCPUs (AMD EPYC).", "r²SCAN relaxations of forms, paths and saddles in the DFT code, 15 runs (97 to 193 atoms): 172 to 1,802 s each on 8 vCPUs (AMD EPYC, AMD EPYC 9755, Intel Xeon 6975P-C).", "search for forms and paths on the learned potential PET-MAD, 9 runs (97 to 193 atoms): 2 to 692 s each on 8 vCPUs (AMD EPYC, Intel Xeon).", "r²SCAN single point, with a search for lower electronic states, in the DFT code, 9 runs (193 atoms): 31 to 41 s each on one H100.", "PBEsol stresses of the perfect crystal, for its lattice, in the DFT code (6 atoms): 76 s on 16 vCPUs (AMD EPYC).", "PBEsol single point, with a search for lower electronic states, in the DFT code, 3 runs (193 atoms): 21 to 25 s each on one H100.", "RPBE stresses of the perfect crystal, for its lattice, in the DFT code (6 atoms): 59 s on 16 vCPUs (AMD EPYC).", "RPBE single point, with a search for lower electronic states, in the DFT code, 3 runs (193 atoms): 20 to 25 s each on one H100.", "r²SCAN single point, with a search for lower electronic states, in the DFT code (192 atoms): 27 s on one H200.", "PBEsol single point, with a search for lower electronic states, in the DFT code (192 atoms): 19 s on one H200.", "RPBE single point, with a search for lower electronic states, in the DFT code (192 atoms): 24 s on one H200.", "r²SCAN single point, with a search for lower electronic states, in the DFT code, 3 runs (96 to 97 atoms): 278 to 423 s each on 8 vCPUs (AMD EPYC, AMD EPYC 9755).", "PBEsol single point, with a search for lower electronic states, in the DFT code, 3 runs (96 to 97 atoms): 115 to 195 s each on 8 vCPUs (AMD EPYC, AMD EPYC 9755).", "RPBE single point, with a search for lower electronic states, in the DFT code, 3 runs (96 to 97 atoms): 99 to 142 s each on 8 vCPUs (AMD EPYC, AMD EPYC 9755)."]}